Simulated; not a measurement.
{"material": "amorphous Si₅₃Al₃₉Ti₈ oxide", "family": "silicate, aluminate and oxynitride glasses", "design": {"Al": 39, "Mg": 0, "Sr": 0, "La": 0, "Y": 0, "Sc": 0, "Ta": 0, "Ti": 8, "nitrogen": 0}, "nominal_atomic_percent": {"Si": 18.89, "Al": 13.9, "Ti": 2.85, "O": 64.35}, "method": "One small cell of this glass, which a learned potential quenched from the melt. r²SCAN in the DFT code relaxed the atoms without spin, in a cell whose volume the potential had set, and HSE06 was run on the result. A gap lies between a cell's highest filled and lowest empty levels at Γ, so tail and defect states count. The formation energy is from the elements' crystals and O₂ and N₂ molecules, with no correction. The quench is many orders of magnitude faster than any real melt's, and the glass has no hydrogen or pores, so a deposited film may be denser or lighter. This composition may crystallise or unmix when it is really melted.", "check_against_measurements": "None of these values has been checked against measurements.", "atoms_in_the_cell": {"Al": 10, "O": 49, "Si": 15, "Ti": 2}, "shows_crystalline_order": false, "formation_energy_ev_per_atom": -2.969, "r2scan_gap_ev": 3.651, "hse06_gap_ev": 5.06, "relaxation": {"converged": true, "steps": 6, "energy_change_ev": -0.094, "largest_force_left_ev_per_angstrom": 0.051}, "structure_from_the_learned_potential": {"cubic_cell_side_angstrom": 10.255, "positions_angstrom": {"Al": [[5.455, 9.251, 0.329], [4.955, 5.046, 8.969], [4.669, 6.571, 4.177], [2.112, 4.541, 9.858], [9.271, 6.531, 3.568], [4.759, 1.197, 3.079], [9.386, 9.53, 2.876], [6.479, 0.336, 8.366], [1.988, 9.78, 3.917], [8.24, 3.917, 7.192]], "O": [[1.02, 1.948, 5.258], [1.97, 3.532, 3.376], [10.179, 2.566, 2.111], [5.869, 6.45, 8.75], [8.041, 0.903, 8.696], [8.583, 5.37, 6.405], [10.193, 1.67, 9.734], [4.556, 4.429, 7.423], [10.073, 5.063, 3.189], [2.675, 9.18, 5.377], [8.002, 2.695, 0.723], [1.739, 9.277, 2.241], [7.563, 6.364, 3.173], [9.419, 7.374, 5.087], [9.846, 7.341, 7.788], [5.374, 5.066, 4.643], [9.176, 0.311, 1.509], [3.004, 1.033, 3.701], [5.691, 3.63, 9.874], [3.691, 5.511, 10.191], [1.213, 4.487, 1.022], [4.926, 6.203, 2.191], [0.963, 7.867, 10.091], [5.471, 10.055, 2.137], [1.362, 5.586, 8.731], [7.881, 4.323, 8.827], [6.871, 3.074, 6.242], [5.246, 0.669, 9.712], [10.157, 0.393, 7.094], [4.711, 8.142, 6.978], [4.146, 8.126, 0.418], [4.466, 2.321, 1.794], [5.926, 1.645, 4.292], [7.78, 9.343, 3.492], [5.422, 8.111, 3.926], [9.983, 7.815, 2.343], [3.534, 2.902, 5.387], [6.604, 8.007, 1.454], [7.389, 7.676, 6.894], [7.097, 5.284, 0.864], [2.202, 7.796, 7.611], [6.271, 0.576, 6.673], [8.503, 1.285, 5.176], [3.329, 6.728, 5.255], [0.196, 10.076, 4.283], [2.346, 6.822, 1.828], [2.996, 3.039, 9.557], [9.487, 2.752, 7.368], [6.296, 8.919, 8.951]], "Si": [[6.626, 6.374, 1.91], [9.392, 1.784, 0.928], [9.496, 1.416, 8.255], [3.195, 7.96, 6.31], [6.93, 1.528, 5.558], [7.303, 3.932, 10.233], [6.383, 8.892, 2.936], [8.838, 6.943, 6.539], [0.7, 3.972, 2.431], [3.76, 6.723, 1.053], [10.054, 0.897, 5.535], [6.053, 7.72, 7.81], [1.02, 7.138, 8.549], [2.339, 2.41, 4.446], [1.183, 7.949, 1.472]], "Ti": [[4.409, 2.275, 0.049], [5.045, 3.82, 5.838]]}}, "structure_relaxed_by_dft": {"cubic_cell_side_angstrom": 10.255, "positions_angstrom": {"Al": [[5.465, 9.243, 0.321], [4.934, 5.045, 8.941], [4.677, 6.568, 4.215], [2.089, 4.533, 9.857], [9.265, 6.521, 3.58], [4.748, 1.201, 3.099], [9.376, 9.529, 2.887], [6.48, 0.336, 8.358], [1.98, 9.779, 3.932], [8.278, 3.926, 7.178]], "O": [[1.011, 1.947, 5.265], [1.956, 3.539, 3.373], [10.184, 2.55, 2.106], [5.877, 6.433, 8.733], [8.017, 0.96, 8.69], [8.575, 5.381, 6.379], [10.18, 1.694, 9.73], [4.577, 4.424, 7.391], [10.049, 5.046, 3.197], [2.677, 9.175, 5.385], [7.994, 2.693, 0.743], [1.748, 9.272, 2.252], [7.548, 6.397, 3.164], [9.417, 7.388, 5.086], [9.843, 7.338, 7.786], [5.418, 5.079, 4.679], [9.156, 0.297, 1.505], [2.995, 1.039, 3.711], [5.703, 3.65, 9.865], [3.673, 5.533, 10.165], [1.192, 4.495, 1.023], [4.949, 6.196, 2.165], [0.982, 7.852, 10.104], [5.463, 10.059, 2.155], [1.328, 5.564, 8.723], [7.908, 4.292, 8.818], [6.885, 3.069, 6.261], [5.265, 0.675, 9.737], [10.135, 0.372, 7.111], [4.711, 8.115, 6.968], [4.145, 8.133, 0.416], [4.438, 2.321, 1.803], [5.922, 1.651, 4.307], [7.767, 9.329, 3.502], [5.395, 8.117, 3.916], [9.994, 7.814, 2.361], [3.542, 2.915, 5.365], [6.603, 8.027, 1.439], [7.382, 7.681, 6.875], [7.157, 5.3, 0.845], [2.197, 7.768, 7.608], [6.247, 0.567, 6.669], [8.497, 1.272, 5.188], [3.317, 6.711, 5.261], [0.187, 10.077, 4.295], [2.363, 6.825, 1.847], [3.028, 3.045, 9.572], [9.519, 2.752, 7.337], [6.299, 8.914, 8.939]], "Si": [[6.644, 6.388, 1.878], [9.387, 1.775, 0.928], [9.491, 1.431, 8.251], [3.185, 7.944, 6.313], [6.932, 1.53, 5.578], [7.331, 3.935, 10.222], [6.374, 8.889, 2.931], [8.837, 6.952, 6.537], [0.682, 3.965, 2.429], [3.764, 6.726, 1.046], [10.046, 0.899, 5.559], [6.055, 7.711, 7.799], [1.013, 7.128, 8.546], [2.326, 2.424, 4.454], [1.191, 7.946, 1.479]], "Ti": [[4.445, 2.299, 0.063], [5.067, 3.804, 5.825]]}}, "run_times": ["a learned potential's quench at 7 K/ps in LAMMPS, 4 melts to a run, 4 runs (401 atoms): 2,670 to 2,719 s each on 4 vCPUs (Intel Xeon).", "a learned potential's quench of 6 small cells in LAMMPS (81 atoms): 213 s on 4 vCPUs (AMD EPYC).", "r²SCAN relaxation, 6 runs (76 to 81 atoms): 21 to 84 s each on 16 vCPUs (AMD EPYC, Intel Xeon).", "r²SCAN single point, 6 runs (76 to 81 atoms): 6 to 17 s each on 16 vCPUs (AMD EPYC, Intel Xeon).", "HSE06 single point, 6 runs (76 to 81 atoms): 15 to 33 s each on 16 vCPUs (AMD EPYC, Intel Xeon)."]}